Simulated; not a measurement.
{"subject": "a clean grain boundary", "material": "RhAl (CsCl type)", "boundary": "Σ33 (441)[1-10] symmetric tilt boundary", "method": "Plane-wave PAW DFT in our DFT code, at 0 K, without vibrations or spin–orbit coupling. The cell is a periodic bicrystal of 88 atoms, with two equivalent boundaries about 12 Å apart. r²SCAN relaxed its atoms (to 0.01 eV/Å, from a shaken start in place of the program's test for saddles) and its third vector, with the other two held at r²SCAN's bulk lattice. The boundary's energy is the bicrystal's excess over the perfect crystal, on the same k-points in the plane. The work of separation is the energy to part one boundary into two faces in the same repeat, so it has no plastic work and no larger reconstruction. The faces are as the cut leaves them, and may keep part of the boundary. r²SCAN relaxed the faces on a coarser mesh, and their energy is on the bicrystal's. The values in PBEsol and RPBE are single points on r²SCAN's structures, scaled evenly to each method's own bulk volume. The bicrystal's mesh has 66 k-points, a Gaussian smearing of 0.15 eV is extrapolated to none, and the smooth cutoff's middle is 450 eV in r²SCAN, 450 eV in PBEsol and 450 eV in RPBE. The search for lower electronic states was on for these energies.", "search": "Potentials only proposed the structures. 3,747 trials, many with annealing, varied the grains' slide and the boundary's number of atoms, in repeats of up to 2 coincidence cells, at the crystal's own composition. Most ran on the learned potential NEP89, and the learned potential PET-MAD ranked the best. The first two searches, which were independent, did not end on the same energy. r²SCAN relaxed 5 candidates, and this is the lowest that ended soundly, or the simplest within 0.003 J/m² plus 0.7% of it. The cut is the weakest that the potential found among 80 flat and wavy ones.", "lab_check": "Our energies of conducting compounds' boundaries have no lab check, as we found no usable measurement.", "our_tests": "These are of samples from all our crystals. Of 62 boundaries searched again, about three times as long and from other seeds, 4 fell by 3 to 5% in energy and no other by over 1%. In 30, grains 1.7 times as thick changed the energy by 1.3% on average (at most 6.5%), and the excess volume by 0.03 Å (10% of its mean). Relaxing 13 again, with no symmetry and the program's own tolerances and test for saddles, left 12 within 0.5%, while one grain of the other transformed. On six, VASP's r²SCAN was within 3% of our DFT code's in the work of separation, and in the energy within 4%, or 0.003 J/m² for a twin of 0.02.", "doubts": ["Its work of separation is an upper bound, as a larger repeat or a further search may find a weaker cut."], "geometry": {"relation": "The upper grain is the lower one turned by 180° about the boundary's normal.", "disorientation_deg": 20.1, "lower_grain's_directions": {"x": "[1-10]", "y": "[11-8]"}, "r²SCAN_lattice_constants_A": [2.979, 2.979, 2.979], "in_series": ["symmetric tilt about [1-10], at 159.9° (the tilt angle, which is 0° on (001))"]}, "boundary_energy_J_m2": {"r²SCAN": 1.609, "PBEsol": 1.581, "RPBE": 1.367}, "work_of_separation_J_m2": {"r²SCAN": 2.86, "PBEsol": 3.03, "RPBE": 2.3}, "agreement": "The methods agree on the sign of the boundary's energy, and span 15% of r²SCAN's value. The methods agree on the sign of the work of separation, and span 26% of r²SCAN's value.", "r²SCAN_form": {"about": "A bond joins unlike atoms within 3.22 Å, so any between like atoms go uncounted. An atom is disturbed if its nearest shells, of twelve or more atoms, lie, as a root mean square, over a tenth of the shortest bond from their places in either grain. A hole's radius is the distance from its middle to the nearest nucleus. Counts are for one boundary.", "excess_volume_A3_per_A2": 0.42, "repeat_in_coincidence_cells": 1, "repeat's_area_A2": 51.0, "the_boundary's_plane_is": "no mirror or glide plane", "disturbed_atoms_per_nm2": 31.4, "net_bonds_missing_per_nm2": 15.7, "bonds_cut_in_separation_per_nm2": 19.6, "shortest_distances_A": {"bicrystal": {"Al–Al": 2.49, "Al–Rh": 2.38, "Rh–Rh": 2.75}, "bulk": {"Al–Al": 2.98, "Al–Rh": 2.58, "Rh–Rh": 2.98}}, "roomiest_hole's_radius_A": {"bicrystal": 2.19, "bulk": 1.67}}, "r²SCAN_sites": {"about": "The 12 most disturbed of the boundary's unlike sites, and then the bulk's.", "columns": ["element", "height_over_the_boundary_A", "in_each_repeat", "bonds", "shortest_bond_A", "mean_bond_A", "voronoi_volume_A3", "bader_charge_e"], "rows": [["Al", 1.03, 1, 5, 2.42, 2.52, 14.4, 1.83], ["Rh", 1.08, 1, 7, 2.5, 2.62, 14.8, -2.1], ["Rh", -0.2, 1, 6, 2.38, 2.46, 13.2, -2.34], ["Al", -1.31, 1, 7, 2.5, 2.61, 13.6, 1.93], ["Rh", -1.59, 1, 6, 2.48, 2.51, 14.4, -2.04], ["Rh", -0.81, 1, 7, 2.55, 2.63, 15.5, -2.16], ["Al", 1.16, 1, 7, 2.49, 2.64, 15.4, 1.9], ["Al", -1.78, 1, 7, 2.39, 2.55, 14.0, 2.04], ["Al", -0.19, 1, 8, 2.54, 2.8, 16.3, 1.74], ["Rh", 2.74, 1, 8, 2.42, 2.59, 13.3, -2.71], ["Al", -0.18, 1, 8, 2.52, 2.57, 13.3, 2.07], ["Rh", -0.18, 1, 8, 2.54, 2.65, 14.4, -2.02], ["Rh", "bulk", null, 8, 2.58, 2.58, 13.2, -2.15], ["Al", "bulk", null, 8, 2.58, 2.58, 13.2, 2.15]]}, "r²SCAN_other_forms": [{"repeat_in_coincidence_cells": 2, "boundary_energy_J_m2": 1.62, "excess_volume_A3_per_A2": 0.4}, {"repeat_in_coincidence_cells": 2, "boundary_energy_J_m2": 1.632, "excess_volume_A3_per_A2": 0.37}], "r²SCAN_structure": {"about": "The relaxed bicrystal, in Cartesian Å. One boundary lies at z = 11.83, and the other at about 0.", "cell": [[4.212, 0.0, 0.0], [2.106, 12.099, 0.0], [0.0, 0.0, 23.655]], "atoms": ["Al 4.55 3.93 1.03", "Rh 2.45 2.46 1.08", "Al 0.26 0.98 1.16", "Rh 4.31 11.47 1.62", "Al 2.21 9.89 1.90", "Rh 4.31 8.42 2.03", "Al 2.24 6.92 2.15", "Rh 4.38 5.63 2.74", "Al 2.31 4.18 2.89", "Rh 4.41 2.70 3.20", "Al 2.28 1.24 3.32", "Rh 2.24 11.86 3.62", "Al 4.34 10.36 3.84", "Rh 2.24 8.86 4.14", "Al 4.35 7.44 4.45", "Rh 2.25 5.99 4.76", "Al 4.37 4.53 5.00", "Rh 2.27 3.06 5.26", "Al 4.36 1.59 5.46", "Rh 2.25 0.12 5.67", "Al 2.25 10.75 5.89", "Rh 4.36 9.27 6.19", "Al 2.26 7.78 6.53", "Rh 4.36 6.35 6.84", "Al 2.25 4.90 7.10", "Rh 4.35 3.45 7.33", "Al 2.24 1.97 7.55", "Rh 0.14 0.49 7.71", "Al 4.37 11.11 7.98", "Rh 2.28 9.66 8.19", "Al 4.40 8.18 8.61", "Rh 2.28 6.71 8.91", "Al 4.35 5.31 9.33", "Rh 2.22 3.83 9.45", "Al 4.32 2.35 9.57", "Rh 2.21 0.83 9.73", "Al 2.33 11.41 10.04", "Rh 4.49 10.04 10.24", "Al 2.41 8.68 10.51", "Rh 4.48 7.24 11.02", "Rh 4.21 1.08 11.63", "Al 2.18 5.60 11.63", "Al 2.12 2.49 11.64", "Rh 4.24 4.10 11.64", "Al 1.77 8.17 12.86", "Rh 3.87 9.64 12.91", "Al 6.06 11.12 12.99", "Rh 2.01 0.63 13.45", "Al 4.10 2.20 13.73", "Rh 2.01 3.68 13.86", "Al 4.08 5.18 13.98", "Rh 1.94 6.47 14.57", "Al 4.01 7.92 14.72", "Rh 1.91 9.40 15.03", "Al 4.04 10.86 15.15", "Rh 4.08 0.24 15.45", "Al 1.98 1.74 15.67", "Rh 4.08 3.24 15.97", "Al 1.97 4.66 16.28", "Rh 4.06 6.11 16.59", "Al 1.95 7.57 16.83", "Rh 4.05 9.03 17.08", "Al 1.96 10.51 17.29", "Rh 4.07 11.98 17.50", "Al 4.07 1.35 17.72", "Rh 1.96 2.83 18.01", "Al 4.06 4.31 18.36", "Rh 1.96 5.75 18.66", "Al 4.07 7.20 18.92", "Rh 1.97 8.64 19.16", "Al 4.08 10.13 19.38", "Rh 6.18 11.61 19.54", "Al 1.95 0.98 19.80", "Rh 4.04 2.44 20.01", "Al 1.92 3.92 20.44", "Rh 4.04 5.39 20.73", "Al 1.97 6.79 21.16", "Rh 4.10 8.27 21.28", "Al 1.99 9.75 21.40", "Rh 4.11 11.27 21.56", "Al 3.99 0.69 21.87", "Rh 1.83 2.06 22.07", "Al 3.91 3.42 22.34", "Rh 1.84 4.86 22.84", "Rh 2.11 11.01 23.46", "Al 4.14 6.50 23.46", "Al 4.20 9.61 23.47", "Rh 2.08 8.00 23.47"]}, "run_times": ["search for the boundary's low forms, on the learned potential NEP89 (in LAMMPS) and the learned potential PET-MAD, 4 runs: 436 to 1,268 s each on 16 vCPUs (AMD EPYC, Intel Xeon).", "r²SCAN relaxation of the bulk, in our DFT code (2 atoms): 17 s on 16 vCPUs (AMD EPYC).", "r²SCAN relaxation of one form of the boundary, with single points of it and of the perfect crystal, in our DFT code, 2 runs (184 to 188 atoms): 432 to 460 s each on 32 vCPUs (AMD EPYC, Intel Xeon).", "r²SCAN relaxation of one form of the boundary, with single points of it and of the perfect crystal, in our DFT code, 3 runs (88 to 92 atoms): 216 to 234 s each on 16 vCPUs (AMD EPYC).", "r²SCAN single points of the bicrystal and the perfect crystal, in our DFT code (88 atoms): 871 s on 16 vCPUs (AMD EPYC).", "search for the weakest cut, on the learned potential PET-MAD (88 atoms): 105 s on 16 vCPUs (AMD EPYC).", "r²SCAN relaxation and single point of the cleaved cell, in our DFT code (88 atoms): 628 s on 32 vCPUs (AMD EPYC).", "PBEsol relaxation of the bulk, in our DFT code (2 atoms): 13 s on 16 vCPUs (AMD EPYC).", "PBEsol single points of the bicrystal and the perfect crystal, in our DFT code (88 atoms): 423 s on 16 vCPUs (AMD EPYC).", "PBEsol single point of the cleaved cell, in our DFT code (88 atoms): 302 s on 32 vCPUs (AMD EPYC).", "RPBE relaxation of the bulk, in our DFT code (2 atoms): 14 s on 16 vCPUs (AMD EPYC).", "RPBE single points of the bicrystal and the perfect crystal, in our DFT code (88 atoms): 361 s on 16 vCPUs (AMD EPYC).", "RPBE single point of the cleaved cell, in our DFT code (88 atoms): 295 s on 32 vCPUs (AMD EPYC).", "r²SCAN single points of the bicrystal and the perfect crystal, in our DFT code, 2 runs (184 to 188 atoms): 1,473 to 1,520 s each on 32 vCPUs (AMD EPYC)."]}